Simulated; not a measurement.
{"series": "Thermal ALD on C54-TiSi₂(131) from TiCpCl3", "what_changes": "the co-reactant", "about": "These values are gathered from the members' own records, and the series may have further members that aren't given here. A pair of members is compared in the methods that have both. The methods disagree on it if two put it in opposite orders, each by more than any stated margin, and it's otherwise too close to tell if one is within that margin. Signs are counted likewise. A percentage is null where the mean size is within the margin. Agreement between methods doesn't show that they're right.", "quantities": [{"quantity": "the lowest temperature at which the film grows, limited or not, in K", "methods_and_checks": ["Our own mean-field simulations of thermal ALD on one face of the film, every 25 °C from 50 to 650 °C, with rate constants from plane-wave DFT: rev-vdW-DF2's structures and vibrations, and each functional's single points. Doses are 10 Pa of the precursor for 2 s and 100 Pa of each co-reactant for 10 s. optB88-vdW is close kin to rev-vdW-DF2, and RPBE has no dispersion, which can give a molecule a false barrier to landing. The model has only the film's own surface and buries free carbon only where a quantity says so, so it can miss the decomposition that ends a real window. It assumes that by-products never return, so that an uphill cycle can run, that a dose of Si or B limits itself, and that just one layer of a compound film can react in a cycle, and mixes freely. It also assumes that H and a co-reactant's own species don't crowd the precursor's, though in DFT's layers they do. Many windows rest on that, so a note gives rev-vdW-DF2's value with shared crowding where it differs. Each cycle has its own list of steps, whose choice can change a carbon-bearing precursor's growth hundreds of times, and decide whether there is any. A full layer can jam, since a step's products need their whole size in it, which can give a false lack of growth. Growth can be very sensitive to those sizes: making one residue 7% smaller cut one cycle's a hundredfold, and giving fragments that differ only in H their own sizes, in place of one, moved some onsets by over 200 K, in several functionals alike. Growth counts as the film's where it's near its composition, the precursor doesn't go on depositing with its residues, and no one foreign solid stays favoured, with over one atom a nm² of its foreign elements on the face, through all the doses (in unlimited growth, the precursor's) of the last cycle, or of most of the last ones where they swing. One usually is after some dose, so a real film may be impure. Growth doesn't count as self-limited where a longer dose of the precursor, or of a co-reactant with Al or Zn, was found to raise the deposit steeply, to several layers. All four functionals put every checked deposition from a halide, a carbonyl or RuO4 too far uphill, by about half of its enthalpy's mean size, so a lack of growth, or etching, may be false even where they agree. This model missed our pass mark against published processes (70% of each outcome right, and temperatures within 50 K, better than guessing their median and 75% in order). So did an earlier version, whose cases guided its changes. It ran at its own doses, on flat faces, and is fitted to no case, but wasn't built blind to any. Growth counted, self-limited or not, at any temperature that the paper tried, unless one foreign solid stayed favoured. The figures are rev-vdW-DF2's. Its new cases are too few for a pass. Of 6 processes that grew the metal, it grew it in 3, but all of those are just old cases with one more dose. In 6 that grew an oxide or a nitride, it grew no metal, but nothing else either. For 7 precursors, its temperatures of decomposition were a mean 219 K from the published ones (42% of the absolute temperature; +162 K with its sign), or 120 K (23%; +40 K) if their carbon can become graphite, against 85 K for guessing their median. Many of the published ones are only upper bounds, and one is disputed. On the old cases, which are no test of the changes, it grew the metal in 19 of the 24 that did (RPBE in 4, and rev-vdW-DF2 in 2 if every adsorbate crowds every other), and wrongly in 3 of the 11 that didn't. It was off by 78 K (16%; +58 K) in 18 lowest reported temperatures of growth, against 47 K for guessing, and by 267 K (50%; +255 K) in 8 of decomposition, or 126 K (24%; +37 K) with graphite, against 86 K. Temperatures outside 50 to 650 °C count as those ends, and without graphite 9 of the 15 precursors didn't decompose below 650 °C. Most of the processes that grew the metal burn the ligands of Ru, Rh or Ir, and none confirms the model's growth from a chloride, or of a silicide or an aluminide. The model also missed our pass mark on published processes for Co, Cu, Ni, Pt, W and four nitrides, with no silicide or aluminide among them. They were listed beforehand, but the model was then changed after runs on closely related cycles, and a few weren't calculated. In rev-vdW-DF2 it grew the metal in 13 of 15 that did (7 if every adsorbate crowds every other, and 4 in RPBE), though two of those were only a Cu precursor's own decomposition. The count stayed at 13 until more of nitrogen's steps were added, which made it 14, but that came after these results had been seen, so the gain is no test. It grew the metal in just 2 of 12 more that had been set aside as poorer tests. It grew a conducting nitride in 2 of 10 that did, and only from 450 °C. Of 28 that gave an oxide, another nitride or nothing, it wrongly grew the conductor in 11 (4 with that crowding), and nothing in 14. With O₂ or O₃ as the only co-reactant, all 12 processes of Co, Cu, Ni and W really gave oxides, but it gave the metal in 7. It was off by a mean 122 K (23% of the absolute temperature; +89 K with its sign) in 11 lowest reported temperatures of growth, most of all on the nitrides, against 79 K for guessing their median. In 11 temperatures of decomposition, many only bounds and none on Cu or Ni, it was off by 264 K (51%; +264 K), or 135 K (26%; +84 K) with graphite, against 66 K. Those figures count as 650 °C the 2 that didn't grow below that, and the 7 that didn't decompose (1 with graphite)."], "members": [{"member": "Si2Cl6 and then H2", "note": "None up to 923 K in rev-vdW-DF2, r²SCAN+rVV10, optB88-vdW and RPBE. The precursor's carbon has no sink in the model's main runs, so any that stays shuts the face, and limits the growth by assumption. A lack of deposition by the precursor alone, or a window's upper end, is therefore no sign that it's stable. In the other limit, if its carbon can also become graphite with no barrier, which may be too easy, the precursor alone first goes on depositing at 425 °C in rev-vdW-DF2. Only bare C atoms and chains become graphite, so any other fragments can jam the face, and delay that by over 100 K. At 375 °C in optB88-vdW the cycles don't settle, but swing, and their mean is given. Such swings need the model's uniform layer, and may not be real."}, {"member": "Si2H6", "note": "None up to 923 K in rev-vdW-DF2, r²SCAN+rVV10, optB88-vdW and RPBE. The precursor's carbon has no sink in the model's main runs, so any that stays shuts the face, and limits the growth by assumption. A lack of deposition by the precursor alone, or a window's upper end, is therefore no sign that it's stable. In the other limit, if its carbon can also become graphite with no barrier, which may be too easy, the precursor alone first goes on depositing at 425 °C in rev-vdW-DF2. Only bare C atoms and chains become graphite, so any other fragments can jam the face, and delay that by over 100 K. Near or below the simulated amounts of Si*, DFT's layers rebuild the face or react, so their saturation is unsure, and a real face may go on reacting."}, {"member": "Si3H8", "note": "None up to 923 K in rev-vdW-DF2, r²SCAN+rVV10, optB88-vdW and RPBE. The precursor's carbon has no sink in the model's main runs, so any that stays shuts the face, and limits the growth by assumption. A lack of deposition by the precursor alone, or a window's upper end, is therefore no sign that it's stable. In the other limit, if its carbon can also become graphite with no barrier, which may be too easy, the precursor alone first goes on depositing at 425 °C in rev-vdW-DF2. Only bare C atoms and chains become graphite, so any other fragments can jam the face, and delay that by over 100 K. Near or below the simulated amounts of Si*, DFT's layers rebuild the face or react, so their saturation is unsure, and a real face may go on reacting."}, {"member": "SiCl4 and then H2", "note": "None up to 923 K in optB88-vdW and RPBE. With shared crowding, none. The cycles already deposit from 673 K in rev-vdW-DF2 (solid SiC), and only the favouring of that solid keeps this from counting. How much of it would form wasn't calculated. The precursor's carbon has no sink in the model's main runs, so any that stays shuts the face, and limits the growth by assumption. A lack of deposition by the precursor alone, or a window's upper end, is therefore no sign that it's stable. In the other limit, if its carbon can also become graphite with no barrier, which may be too easy, the precursor alone first goes on depositing at 425 °C in rev-vdW-DF2. Only bare C atoms and chains become graphite, so any other fragments can jam the face, and delay that by over 100 K. ", "rev-vdW-DF2": 698.0, "r²SCAN+rVV10": 723.0}, {"member": "SiH2Cl2", "note": "None up to 923 K in rev-vdW-DF2, r²SCAN+rVV10, optB88-vdW and RPBE. The precursor's carbon has no sink in the model's main runs, so any that stays shuts the face, and limits the growth by assumption. A lack of deposition by the precursor alone, or a window's upper end, is therefore no sign that it's stable. In the other limit, if its carbon can also become graphite with no barrier, which may be too easy, the precursor alone first goes on depositing at 425 °C in rev-vdW-DF2. Only bare C atoms and chains become graphite, so any other fragments can jam the face, and delay that by over 100 K. Near or below the simulated amounts of Cl* and Si*, DFT's layers rebuild the face or react, so their saturation is unsure, and a real face may go on reacting."}, {"member": "SiH2I2", "note": "None up to 923 K in rev-vdW-DF2, r²SCAN+rVV10, optB88-vdW and RPBE. The cycles already deposit from 773 K in optB88-vdW (solid SiC) and 723 K in RPBE (solid SiC), and only the favouring of that solid keeps this from counting. How much of it would form wasn't calculated. The precursor's carbon has no sink in the model's main runs, so any that stays shuts the face, and limits the growth by assumption. A lack of deposition by the precursor alone, or a window's upper end, is therefore no sign that it's stable. In the other limit, if its carbon can also become graphite with no barrier, which may be too easy, the precursor alone first goes on depositing at 425 °C in rev-vdW-DF2. Only bare C atoms and chains become graphite, so any other fragments can jam the face, and delay that by over 100 K. Near or below the simulated amounts of Si*, DFT's layers rebuild the face or react, so their saturation is unsure, and a real face may go on reacting."}, {"member": "SiH3CH3", "note": "None up to 923 K in rev-vdW-DF2, r²SCAN+rVV10, optB88-vdW and RPBE. The precursor's carbon has no sink in the model's main runs, so any that stays shuts the face, and limits the growth by assumption. A lack of deposition by the precursor alone, or a window's upper end, is therefore no sign that it's stable. In the other limit, if its carbon can also become graphite with no barrier, which may be too easy, the precursor alone first goes on depositing at 425 °C in rev-vdW-DF2. Only bare C atoms and chains become graphite, so any other fragments can jam the face, and delay that by over 100 K. Near or below the simulated amounts of Si*, DFT's layers rebuild the face or react, so their saturation is unsure, and a real face may go on reacting."}, {"member": "SiH3Cl", "note": "None up to 923 K in rev-vdW-DF2, r²SCAN+rVV10, optB88-vdW and RPBE. The precursor's carbon has no sink in the model's main runs, so any that stays shuts the face, and limits the growth by assumption. A lack of deposition by the precursor alone, or a window's upper end, is therefore no sign that it's stable. In the other limit, if its carbon can also become graphite with no barrier, which may be too easy, the precursor alone first goes on depositing at 425 °C in rev-vdW-DF2. Only bare C atoms and chains become graphite, so any other fragments can jam the face, and delay that by over 100 K. Near or below the simulated amounts of Si*, DFT's layers rebuild the face or react, so their saturation is unsure, and a real face may go on reacting."}, {"member": "SiH3N(CH3)2", "note": "None up to 923 K in rev-vdW-DF2, r²SCAN+rVV10, optB88-vdW and RPBE. The precursor's carbon has no sink in the model's main runs, so any that stays shuts the face, and limits the growth by assumption. A lack of deposition by the precursor alone, or a window's upper end, is therefore no sign that it's stable. In the other limit, if its carbon can also become graphite with no barrier, which may be too easy, the precursor alone first goes on depositing at 425 °C in rev-vdW-DF2. Only bare C atoms and chains become graphite, so any other fragments can jam the face, and delay that by over 100 K. Near or below the simulated amounts of Si*, DFT's layers rebuild the face or react, so their saturation is unsure, and a real face may go on reacting."}, {"member": "SiH4", "note": "None up to 923 K in rev-vdW-DF2, r²SCAN+rVV10, optB88-vdW and RPBE. The precursor's carbon has no sink in the model's main runs, so any that stays shuts the face, and limits the growth by assumption. A lack of deposition by the precursor alone, or a window's upper end, is therefore no sign that it's stable. In the other limit, if its carbon can also become graphite with no barrier, which may be too easy, the precursor alone first goes on depositing at 425 °C in rev-vdW-DF2. Only bare C atoms and chains become graphite, so any other fragments can jam the face, and delay that by over 100 K. Near or below the simulated amounts of Si*, DFT's layers rebuild the face or react, so their saturation is unsure, and a real face may go on reacting."}, {"member": "SiH4 and then H2", "note": "None up to 923 K in optB88-vdW. With shared crowding, none. The cycles already deposit from 648 K in rev-vdW-DF2 (solid SiC), 673 K in r²SCAN+rVV10 (solid SiC), 623 K in optB88-vdW (solid SiC) and 698 K in RPBE (solid SiC), and only the favouring of that solid keeps this from counting. How much of it would form wasn't calculated. The precursor's carbon has no sink in the model's main runs, so any that stays shuts the face, and limits the growth by assumption. A lack of deposition by the precursor alone, or a window's upper end, is therefore no sign that it's stable. In the other limit, if its carbon can also become graphite with no barrier, which may be too easy, the precursor alone first goes on depositing at 425 °C in rev-vdW-DF2. Only bare C atoms and chains become graphite, so any other fragments can jam the face, and delay that by over 100 K. Near or below the simulated amounts of Si*, DFT's layers rebuild the face or react, so their saturation is unsure, and a real face may go on reacting.", "rev-vdW-DF2": 723.0, "r²SCAN+rVV10": 748.0, "RPBE": 773.0}, {"member": "SiHCl3 and then H2", "note": "None up to 923 K in rev-vdW-DF2 and optB88-vdW. The cycles already deposit from 723 K in RPBE (solid SiC), and only the favouring of that solid keeps this from counting. How much of it would form wasn't calculated. The precursor's carbon has no sink in the model's main runs, so any that stays shuts the face, and limits the growth by assumption. A lack of deposition by the precursor alone, or a window's upper end, is therefore no sign that it's stable. In the other limit, if its carbon can also become graphite with no barrier, which may be too easy, the precursor alone first goes on depositing at 425 °C in rev-vdW-DF2. Only bare C atoms and chains become graphite, so any other fragments can jam the face, and delay that by over 100 K. Up to 400 °C the film is etched as TiCl4 in only some functionals (400 °C in rev-vdW-DF2; 300 to 325 and 375 to 400 °C in optB88-vdW), so that may be their error.", "r²SCAN+rVV10": 723.0, "RPBE": 773.0}], "agreement": {"margin": 25.0, "all methods but RPBE": {"on_each_member's_sign": {"agree": 2, "disagree": 0}, "on_each_pair's_order": {"agree": 0, "disagree": 0, "too_close_to_tell": 1}}, "all methods": {"on_each_member's_sign": {"agree": 3, "disagree": 0}, "on_each_pair's_order": {"agree": 0, "disagree": 0, "too_close_to_tell": 2}}, "rev-vdW-DF2 against r²SCAN+rVV10": {"on_each_member's_sign": {"agree": 2, "disagree": 0}, "on_each_pair's_order": {"agree": 0, "disagree": 0, "too_close_to_tell": 1}, "mean_difference": -25.0, "mean_absolute_difference_as_percent_of_the_mean_size": 3.4, "mean_absolute_difference_in_changes_between_members_as_percent_of_their_mean_size": null}, "RPBE against r²SCAN+rVV10": {"on_each_member's_sign": {"agree": 2, "disagree": 0}, "on_each_pair's_order": {"agree": 0, "disagree": 0, "too_close_to_tell": 1}, "mean_difference": 37.5, "mean_absolute_difference_as_percent_of_the_mean_size": 5.1, "mean_absolute_difference_in_changes_between_members_as_percent_of_their_mean_size": null}}}, {"quantity": "the width of the film's window of self-limited growth up to 400 °C, in K (25 for each temperature in it)", "methods_and_checks": ["Our own mean-field simulations of thermal ALD on one face of the film, every 25 °C from 50 to 650 °C, with rate constants from plane-wave DFT: rev-vdW-DF2's structures and vibrations, and each functional's single points. Doses are 10 Pa of the precursor for 2 s and 100 Pa of each co-reactant for 10 s. optB88-vdW is close kin to rev-vdW-DF2, and RPBE has no dispersion, which can give a molecule a false barrier to landing. The model has only the film's own surface and buries free carbon only where a quantity says so, so it can miss the decomposition that ends a real window. It assumes that by-products never return, so that an uphill cycle can run, that a dose of Si or B limits itself, and that just one layer of a compound film can react in a cycle, and mixes freely. It also assumes that H and a co-reactant's own species don't crowd the precursor's, though in DFT's layers they do. Many windows rest on that, so a note gives rev-vdW-DF2's value with shared crowding where it differs. Each cycle has its own list of steps, whose choice can change a carbon-bearing precursor's growth hundreds of times, and decide whether there is any. A full layer can jam, since a step's products need their whole size in it, which can give a false lack of growth. Growth can be very sensitive to those sizes: making one residue 7% smaller cut one cycle's a hundredfold, and giving fragments that differ only in H their own sizes, in place of one, moved some onsets by over 200 K, in several functionals alike. Growth counts as the film's where it's near its composition, the precursor doesn't go on depositing with its residues, and no one foreign solid stays favoured, with over one atom a nm² of its foreign elements on the face, through all the doses (in unlimited growth, the precursor's) of the last cycle, or of most of the last ones where they swing. One usually is after some dose, so a real film may be impure. Growth doesn't count as self-limited where a longer dose of the precursor, or of a co-reactant with Al or Zn, was found to raise the deposit steeply, to several layers. All four functionals put every checked deposition from a halide, a carbonyl or RuO4 too far uphill, by about half of its enthalpy's mean size, so a lack of growth, or etching, may be false even where they agree. This model missed our pass mark against published processes (70% of each outcome right, and temperatures within 50 K, better than guessing their median and 75% in order). So did an earlier version, whose cases guided its changes. It ran at its own doses, on flat faces, and is fitted to no case, but wasn't built blind to any. Growth counted, self-limited or not, at any temperature that the paper tried, unless one foreign solid stayed favoured. The figures are rev-vdW-DF2's. Its new cases are too few for a pass. Of 6 processes that grew the metal, it grew it in 3, but all of those are just old cases with one more dose. In 6 that grew an oxide or a nitride, it grew no metal, but nothing else either. For 7 precursors, its temperatures of decomposition were a mean 219 K from the published ones (42% of the absolute temperature; +162 K with its sign), or 120 K (23%; +40 K) if their carbon can become graphite, against 85 K for guessing their median. Many of the published ones are only upper bounds, and one is disputed. On the old cases, which are no test of the changes, it grew the metal in 19 of the 24 that did (RPBE in 4, and rev-vdW-DF2 in 2 if every adsorbate crowds every other), and wrongly in 3 of the 11 that didn't. It was off by 78 K (16%; +58 K) in 18 lowest reported temperatures of growth, against 47 K for guessing, and by 267 K (50%; +255 K) in 8 of decomposition, or 126 K (24%; +37 K) with graphite, against 86 K. Temperatures outside 50 to 650 °C count as those ends, and without graphite 9 of the 15 precursors didn't decompose below 650 °C. Most of the processes that grew the metal burn the ligands of Ru, Rh or Ir, and none confirms the model's growth from a chloride, or of a silicide or an aluminide. The model also missed our pass mark on published processes for Co, Cu, Ni, Pt, W and four nitrides, with no silicide or aluminide among them. They were listed beforehand, but the model was then changed after runs on closely related cycles, and a few weren't calculated. In rev-vdW-DF2 it grew the metal in 13 of 15 that did (7 if every adsorbate crowds every other, and 4 in RPBE), though two of those were only a Cu precursor's own decomposition. The count stayed at 13 until more of nitrogen's steps were added, which made it 14, but that came after these results had been seen, so the gain is no test. It grew the metal in just 2 of 12 more that had been set aside as poorer tests. It grew a conducting nitride in 2 of 10 that did, and only from 450 °C. Of 28 that gave an oxide, another nitride or nothing, it wrongly grew the conductor in 11 (4 with that crowding), and nothing in 14. With O₂ or O₃ as the only co-reactant, all 12 processes of Co, Cu, Ni and W really gave oxides, but it gave the metal in 7. It was off by a mean 122 K (23% of the absolute temperature; +89 K with its sign) in 11 lowest reported temperatures of growth, most of all on the nitrides, against 79 K for guessing their median. In 11 temperatures of decomposition, many only bounds and none on Cu or Ni, it was off by 264 K (51%; +264 K), or 135 K (26%; +84 K) with graphite, against 66 K. Those figures count as 650 °C the 2 that didn't grow below that, and the 7 that didn't decompose (1 with graphite)."], "members": [{"member": "Si2Cl6 and then H2", "note": "The precursor's carbon has no sink in the model's main runs, so any that stays shuts the face, and limits the growth by assumption. A lack of deposition by the precursor alone, or a window's upper end, is therefore no sign that it's stable. In the other limit, if its carbon can also become graphite with no barrier, which may be too easy, the precursor alone first goes on depositing at 425 °C in rev-vdW-DF2. Only bare C atoms and chains become graphite, so any other fragments can jam the face, and delay that by over 100 K. At 375 °C in optB88-vdW the cycles don't settle, but swing, and their mean is given. Such swings need the model's uniform layer, and may not be real.", "rev-vdW-DF2": 0.0, "r²SCAN+rVV10": 0.0, "optB88-vdW": 0.0, "RPBE": 0.0}, {"member": "Si2H6", "note": "The precursor's carbon has no sink in the model's main runs, so any that stays shuts the face, and limits the growth by assumption. A lack of deposition by the precursor alone, or a window's upper end, is therefore no sign that it's stable. In the other limit, if its carbon can also become graphite with no barrier, which may be too easy, the precursor alone first goes on depositing at 425 °C in rev-vdW-DF2. Only bare C atoms and chains become graphite, so any other fragments can jam the face, and delay that by over 100 K. Near or below the simulated amounts of Si*, DFT's layers rebuild the face or react, so their saturation is unsure, and a real face may go on reacting.", "rev-vdW-DF2": 0.0, "r²SCAN+rVV10": 0.0, "optB88-vdW": 0.0, "RPBE": 0.0}, {"member": "Si3H8", "note": "The precursor's carbon has no sink in the model's main runs, so any that stays shuts the face, and limits the growth by assumption. A lack of deposition by the precursor alone, or a window's upper end, is therefore no sign that it's stable. In the other limit, if its carbon can also become graphite with no barrier, which may be too easy, the precursor alone first goes on depositing at 425 °C in rev-vdW-DF2. Only bare C atoms and chains become graphite, so any other fragments can jam the face, and delay that by over 100 K. Near or below the simulated amounts of Si*, DFT's layers rebuild the face or react, so their saturation is unsure, and a real face may go on reacting.", "rev-vdW-DF2": 0.0, "r²SCAN+rVV10": 0.0, "optB88-vdW": 0.0, "RPBE": 0.0}, {"member": "SiCl4 and then H2", "note": "The precursor's carbon has no sink in the model's main runs, so any that stays shuts the face, and limits the growth by assumption. A lack of deposition by the precursor alone, or a window's upper end, is therefore no sign that it's stable. In the other limit, if its carbon can also become graphite with no barrier, which may be too easy, the precursor alone first goes on depositing at 425 °C in rev-vdW-DF2. Only bare C atoms and chains become graphite, so any other fragments can jam the face, and delay that by over 100 K. ", "rev-vdW-DF2": 0.0, "r²SCAN+rVV10": 0.0, "optB88-vdW": 0.0, "RPBE": 0.0}, {"member": "SiH2Cl2", "note": "The precursor's carbon has no sink in the model's main runs, so any that stays shuts the face, and limits the growth by assumption. A lack of deposition by the precursor alone, or a window's upper end, is therefore no sign that it's stable. In the other limit, if its carbon can also become graphite with no barrier, which may be too easy, the precursor alone first goes on depositing at 425 °C in rev-vdW-DF2. Only bare C atoms and chains become graphite, so any other fragments can jam the face, and delay that by over 100 K. Near or below the simulated amounts of Cl* and Si*, DFT's layers rebuild the face or react, so their saturation is unsure, and a real face may go on reacting.", "rev-vdW-DF2": 0.0, "r²SCAN+rVV10": 0.0, "optB88-vdW": 0.0, "RPBE": 0.0}, {"member": "SiH2I2", "note": "The precursor's carbon has no sink in the model's main runs, so any that stays shuts the face, and limits the growth by assumption. A lack of deposition by the precursor alone, or a window's upper end, is therefore no sign that it's stable. In the other limit, if its carbon can also become graphite with no barrier, which may be too easy, the precursor alone first goes on depositing at 425 °C in rev-vdW-DF2. Only bare C atoms and chains become graphite, so any other fragments can jam the face, and delay that by over 100 K. Near or below the simulated amounts of Si*, DFT's layers rebuild the face or react, so their saturation is unsure, and a real face may go on reacting.", "rev-vdW-DF2": 0.0, "r²SCAN+rVV10": 0.0, "optB88-vdW": 0.0, "RPBE": 0.0}, {"member": "SiH3CH3", "note": "The precursor's carbon has no sink in the model's main runs, so any that stays shuts the face, and limits the growth by assumption. A lack of deposition by the precursor alone, or a window's upper end, is therefore no sign that it's stable. In the other limit, if its carbon can also become graphite with no barrier, which may be too easy, the precursor alone first goes on depositing at 425 °C in rev-vdW-DF2. Only bare C atoms and chains become graphite, so any other fragments can jam the face, and delay that by over 100 K. Near or below the simulated amounts of Si*, DFT's layers rebuild the face or react, so their saturation is unsure, and a real face may go on reacting.", "rev-vdW-DF2": 0.0, "r²SCAN+rVV10": 0.0, "optB88-vdW": 0.0, "RPBE": 0.0}, {"member": "SiH3Cl", "note": "The precursor's carbon has no sink in the model's main runs, so any that stays shuts the face, and limits the growth by assumption. A lack of deposition by the precursor alone, or a window's upper end, is therefore no sign that it's stable. In the other limit, if its carbon can also become graphite with no barrier, which may be too easy, the precursor alone first goes on depositing at 425 °C in rev-vdW-DF2. Only bare C atoms and chains become graphite, so any other fragments can jam the face, and delay that by over 100 K. Near or below the simulated amounts of Si*, DFT's layers rebuild the face or react, so their saturation is unsure, and a real face may go on reacting.", "rev-vdW-DF2": 0.0, "r²SCAN+rVV10": 0.0, "optB88-vdW": 0.0, "RPBE": 0.0}, {"member": "SiH3N(CH3)2", "note": "The precursor's carbon has no sink in the model's main runs, so any that stays shuts the face, and limits the growth by assumption. A lack of deposition by the precursor alone, or a window's upper end, is therefore no sign that it's stable. In the other limit, if its carbon can also become graphite with no barrier, which may be too easy, the precursor alone first goes on depositing at 425 °C in rev-vdW-DF2. Only bare C atoms and chains become graphite, so any other fragments can jam the face, and delay that by over 100 K. Near or below the simulated amounts of Si*, DFT's layers rebuild the face or react, so their saturation is unsure, and a real face may go on reacting.", "rev-vdW-DF2": 0.0, "r²SCAN+rVV10": 0.0, "optB88-vdW": 0.0, "RPBE": 0.0}, {"member": "SiH4", "note": "The precursor's carbon has no sink in the model's main runs, so any that stays shuts the face, and limits the growth by assumption. A lack of deposition by the precursor alone, or a window's upper end, is therefore no sign that it's stable. In the other limit, if its carbon can also become graphite with no barrier, which may be too easy, the precursor alone first goes on depositing at 425 °C in rev-vdW-DF2. Only bare C atoms and chains become graphite, so any other fragments can jam the face, and delay that by over 100 K. Near or below the simulated amounts of Si*, DFT's layers rebuild the face or react, so their saturation is unsure, and a real face may go on reacting.", "rev-vdW-DF2": 0.0, "r²SCAN+rVV10": 0.0, "optB88-vdW": 0.0, "RPBE": 0.0}, {"member": "SiH4 and then H2", "note": "The precursor's carbon has no sink in the model's main runs, so any that stays shuts the face, and limits the growth by assumption. A lack of deposition by the precursor alone, or a window's upper end, is therefore no sign that it's stable. In the other limit, if its carbon can also become graphite with no barrier, which may be too easy, the precursor alone first goes on depositing at 425 °C in rev-vdW-DF2. Only bare C atoms and chains become graphite, so any other fragments can jam the face, and delay that by over 100 K. Near or below the simulated amounts of Si*, DFT's layers rebuild the face or react, so their saturation is unsure, and a real face may go on reacting.", "rev-vdW-DF2": 0.0, "r²SCAN+rVV10": 0.0, "optB88-vdW": 0.0, "RPBE": 0.0}, {"member": "SiHCl3 and then H2", "note": "The precursor's carbon has no sink in the model's main runs, so any that stays shuts the face, and limits the growth by assumption. A lack of deposition by the precursor alone, or a window's upper end, is therefore no sign that it's stable. In the other limit, if its carbon can also become graphite with no barrier, which may be too easy, the precursor alone first goes on depositing at 425 °C in rev-vdW-DF2. Only bare C atoms and chains become graphite, so any other fragments can jam the face, and delay that by over 100 K. Up to 400 °C the film is etched as TiCl4 in only some functionals (400 °C in rev-vdW-DF2; 300 to 325 and 375 to 400 °C in optB88-vdW), so that may be their error.", "rev-vdW-DF2": 0.0, "r²SCAN+rVV10": 0.0, "optB88-vdW": 0.0, "RPBE": 0.0}], "agreement": {"margin": 25.0, "all methods but RPBE": {"on_each_member's_sign": {"agree": 0, "disagree": 0, "too_close_to_tell": 12}, "on_each_pair's_order": {"agree": 0, "disagree": 0, "too_close_to_tell": 66}}, "all methods": {"on_each_member's_sign": {"agree": 0, "disagree": 0, "too_close_to_tell": 12}, "on_each_pair's_order": {"agree": 0, "disagree": 0, "too_close_to_tell": 66}}, "r²SCAN+rVV10 against rev-vdW-DF2": {"on_each_member's_sign": {"agree": 0, "disagree": 0, "too_close_to_tell": 12}, "on_each_pair's_order": {"agree": 0, "disagree": 0, "too_close_to_tell": 66}, "mean_difference": 0.0, "mean_absolute_difference_as_percent_of_the_mean_size": null, "mean_absolute_difference_in_changes_between_members_as_percent_of_their_mean_size": null}, "optB88-vdW against rev-vdW-DF2": {"on_each_member's_sign": {"agree": 0, "disagree": 0, "too_close_to_tell": 12}, "on_each_pair's_order": {"agree": 0, "disagree": 0, "too_close_to_tell": 66}, "mean_difference": 0.0, "mean_absolute_difference_as_percent_of_the_mean_size": null, "mean_absolute_difference_in_changes_between_members_as_percent_of_their_mean_size": null}, "RPBE against rev-vdW-DF2": {"on_each_member's_sign": {"agree": 0, "disagree": 0, "too_close_to_tell": 12}, "on_each_pair's_order": {"agree": 0, "disagree": 0, "too_close_to_tell": 66}, "mean_difference": 0.0, "mean_absolute_difference_as_percent_of_the_mean_size": null, "mean_absolute_difference_in_changes_between_members_as_percent_of_their_mean_size": null}}}]}